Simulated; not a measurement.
{"material": "Fd-3m PrPt₂(110) on F-43m YNiBi(110)", "family": "metals on semiconductors and insulators", "design": {"substrate": "YNiBi", "film": "PrPt2", "fit": 1}, "method": "One abrupt interface between two stoichiometric slabs in vacuum, at 0 K, with the film strained to the substrate. Indices are on the axes of each space group's standard setting. Each crystal was relaxed beforehand in r²SCAN+rVV10 in VASP. The learned potential PET-MAD ranked its faces and endings, and with D3 chose the arrangement, and but for magnetic metals and some other magnets set the film's thinning and inner displacements and each slab's far face, which DFT holds as they are. r²SCAN+rVV10 in our DFT code (PAW, 480 eV, dipole correction) relaxed up to 6 Å on each side of the interface, and the same atoms of each slab alone, for up to three pairs of endings. The values are those of the pair with the highest work of separation less the cost of its two cuts, which is the potential's less what the bare slabs gain in DFT. Band edges are those of the unstrained bulk crystals in HSE06, plus any spin–orbit shift from r²SCAN in VASP, lined up by the atoms' potentials in each slab's middle, and followed to the interface along any field there.", "check_against_measurements": {"summary": "The barriers were compared with published measurements on 249 pairs, whatever face was measured and with a pair's two barriers related by its measured gap, and were 0.45 eV off for electrons and 0.53 for holes (root mean square), with the largest misses on wide gaps. Their differences between two substrates under one metal beat predicting none, though for electrons only narrowly without the gaps of over 5 eV, but those between two metals on one substrate didn't: they were 0.44 eV off against 0.38, though 70% of those measured at 0.2 eV or more had the right sign. The works were compared with those of 62 pairs, mostly from liquid drops on ceramics or glass and then raised by 28% (the median by which the solid metals' calculated surface energies exceed their liquids' measured surface tensions), and were 0.76 J/m² too high on average, most of all on nitrides, SiC and diamond, and their differences were worse than predicting none (1.04 against 0.54 J/m²). The dipole is unchecked. Where two metals' barriers were calculated to differ by 0.65 eV or more, the measured difference was typically a third of that, so a ranking of metals is the calculation's, and may not hold in real contacts. The 25 electron barriers that were calculated at 0.6 eV or less, with 1.5 eV or more for holes, were 0.5 eV too low on average. About a fifth of the library was added after this comparison: most of its magnets, ordered alloys and semimetals, every crystal of over 24 atoms, and those with Pr, Nd or a noble gas. Eleven electron barriers with those metals, seven of them Cr's, were then 0.77 eV off, or 0.43 without Cr on BN, which was 2.2 eV too low. Three more were stopped unfinished.", "properties": {"electron barrier": {"bar": "missed, with an error in a change of substrate of 0.63 eV, against a bar of 0.40 and 1.31 for predicting no change", "least_change_taken_as_resolved": "0.65 eV"}, "hole barrier": {"bar": "missed, with an error in a change of substrate of 0.80 eV, against a bar of 0.40 and 1.71 for predicting no change", "least_change_taken_as_resolved": "0.8 eV"}}, "failed": {"a barrier's change between two metals on one substrate": "an error of 0.44 eV, against a bar of 0.40 and 0.38 for predicting no change", "work of separation": "an error in a change of 1.04 J/m², against a bar of 0.45 and 0.54 for predicting no change"}}, "known_limit": "Against measurements of liquid metals on crystals with a gap, this method's works of separation did worse than predicting no change. They are those of ideal, clean faces, and can be many times the measured ones, above all on diamond, SiC and nitrides. Our DFT code often warns that a k-mesh, which is shifted off Γ, lacks the crystal's symmetry. For 107 bulk crystals with that warning, the HSE06 gaps were within 0.1 eV of VASP's. Its effect on the slabs is untested.", "warnings": ["Spin–orbit coupling may close or invert YNiBi's gap, which these edges don't allow for, so they may be out by a few tenths of an eV.", "The 4f electrons of Pr are held in the core, as for a trivalent atom, by pslibrary's PAW files with an added f projector that was set by agreement with VASP.", "Nothing tests how far the two crystals would react in time, or whether this interface could be grown. Other faces, endings or oxygen contents can give very different values."], "caution": "Some of these results are doubtful; see the notes after them.", "substrate": {"formula": "YNiBi", "space_group": "F-43m", "lattice_lengths_A": [6.427, 6.427, 6.427], "face": "(110)", "cells_in_the_ending": 1, "outer_planes_before_relaxing": "YNiBi, YNiBi at 2.3 Å", "on_the_relaxed_bare_face": "each element's outermost atom lies at a depth of 0.0 Å for Bi, 0.2 Å for Y and 0.4 Å for Ni", "hse06_gap_eV": 0.22, "r2scan_rvv10_gap_without_spin_orbit_coupling_eV": 0.3, "spin_orbit_coupling_included": true, "bare_ionisation_energy_eV": 3.67, "bare_electron_affinity_eV": 3.45}, "film": {"formula": "PrPt2", "space_group": "Fd-3m", "lattice_lengths_A": [7.769, 7.769, 7.769], "face": "(110)", "cells_in_the_ending": 1, "outer_planes_before_relaxing": "Pt₂, Pr₂Pt₂ at 1.4 Å, Pt₂ at 2.7 Å", "on_the_relaxed_bare_face": "each element's outermost atom lies at a depth of 0.0 Å for Pr and 0.1 Å for Pt", "note": "The lattice lengths are the unstrained crystal's, and the bare levels the strained film's.", "bare_work_function_eV": 3.72}, "fit": "2 cells of PrPt₂(110) on 3 of YNiBi(110), with [001] along [1-1-2], in 87.6 Å² and 150 atoms; the film is strained by +1.3% and +1.3% in the plane and −1.0% along its normal", "values": {"electron_barrier_eV": 0.26, "hole_barrier_eV": -0.05, "work_of_separation_J_per_m2": 2.44, "shortest_distance_across_A": 2.36, "interface_dipole_eV": -0.0}, "standard_errors": {"electron_barrier_eV": 0.2, "hole_barrier_eV": 0.2, "interface_dipole_eV": 0.2}, "definitions": {"electron_barrier_eV": "The substrate's conduction edge less the Fermi level.", "hole_barrier_eV": "The Fermi level less the substrate's valence edge.", "work_of_separation_J_per_m2": "The energy to part the interface into two relaxed slabs, with the film still strained.", "shortest_distance_across_A": "The shortest distance between an atom of the substrate and one of the film.", "interface_dipole_eV": "How far joining raises the film's levels against the substrate's, from where a common vacuum level puts them.", "standard_errors": "Rough allowances for tied endings, a field in a slab, charge in r²SCAN's bands or a semimetal's gap on the k-mesh. They aren't statistical, and leave out the method's own error."}, "search": ["the learned potential PET-MAD, with D3's dispersion, relaxed 32 placings of 3 pairs of endings, and has a work of separation of 2.27 J/m² for this one", "YNiBi ends, before relaxing and in one cell of its face, in YNiBi, YNiBi at 2.3 Å", "PrPt₂ ends, before relaxing and in one cell of its face, in Pt₂, Pr₂Pt₂ at 1.4 Å, Pt₂ at 2.7 Å", "the potential has no spin, and was given La in place of Pr"], "other_endings": ["in the same DFT with PrPt₂ ending in Pt, Pr₂Pt₂ at 1.4 Å, Pt₂ at 2.7 Å (the cut goes through a plane of Pt₂, and leaves it partly filled, with Pt), which ranks 0.44 J/m² behind: electron barrier 0.25 eV, hole barrier −0.03 eV, dipole +0.23 eV and work of separation 1.97 J/m², with a bare work function of 3.94 eV for PrPt₂ and Pt–Ni nearest across (its joined cell's furthest atom, of Pr, moved 1.16 Å; less sure, for charge in r²SCAN's own bands and a negative barrier)", "in the same DFT with PrPt₂ ending in Pr₂Pt₂, Pt₂ at 1.4 Å, Pr₂Pt₂ at 2.7 Å, which ranks 0.57 J/m² behind: electron barrier 0.23 eV, hole barrier −0.01 eV, dipole −0.60 eV and work of separation 1.90 J/m², with a bare work function of 3.08 eV for PrPt₂ and Pt–Ni nearest across (its joined cell's furthest atom, of Y, moved 0.43 Å; less sure, for charge in r²SCAN's own bands and a negative barrier)"], "bonding": "shortest distance across 2.36 Å (Pt–Ni, the film's atom first); contacts within 1.17 times their covalent radii and 0.7 Å of both atoms' shortest: Pt–Ni 4.6 per nm² at 2.36–2.74 Å, Pt–Bi 3.4 per nm² at 2.85–2.96 Å, Pt–Y 9.1 per nm² at 2.95–3.35 Å, Pr–Ni 2.3 per nm² at 3.16–3.32 Å, Pr–Bi 3.4 per nm² at 3.33–3.46 Å, Pr–Y 4.6 per nm² at 3.40–3.60 Å", "structure": {"cell_A": [[4.545, 6.427, 0.0], [-9.09, 6.427, 0.0], [0.0, 0.0, 48.0]], "symbols": "Y Ni Bi Y Ni Bi Y Ni Bi Y Ni Bi Y Ni Bi Y Ni Bi Y Ni Bi Y Ni Bi Y Ni Bi Y Ni Bi Y Ni Bi Y Ni Bi Y Ni Bi Y Ni Bi Y Ni Bi Y Ni Bi Y Ni Bi Y Ni Bi Y Ni Bi Y Ni Bi Y Ni Bi Y Ni Bi Y Ni Bi Y Ni Bi Y Ni Bi Y Ni Bi Y Ni Bi Y Ni Bi Y Ni Bi Y Ni Bi Pr Pr Pt Pt Pt Pt Pr Pr Pt Pt Pt Pt Pr Pr Pt Pt Pt Pt Pr Pr Pt Pt Pt Pt Pr Pr Pt Pt Pt Pt Pr Pr Pt Pt Pt Pt Pr Pr Pt Pt Pt Pt Pr Pr Pt Pt Pt Pt Pr Pr Pt Pt Pt Pt Pr Pr Pt Pt Pt Pt", "substrate_atoms": 90, "positions_from_the_learned_potential_A": [[-2.28, 9.63, 6.81], [-4.55, 7.96, 6.96], [-2.27, 6.47, 6.64], [-4.55, 6.43, 9.03], [-2.27, 11.25, 9.02], [-4.55, 9.66, 9.05], [-2.27, 9.64, 11.32], [-4.54, 8.03, 11.32], [-2.27, 6.43, 11.32], [-4.54, 6.43, 13.6], [-2.27, 11.25, 13.6], [-4.54, 9.64, 13.6], [-2.27, 9.64, 15.87], [-4.54, 8.03, 15.87], [-2.27, 6.43, 15.87], [-4.54, 6.43, 18.14], [-2.27, 11.25, 18.14], [-4.54, 9.64, 18.14], [-2.27, 9.64, 20.41], [-4.54, 8.03, 20.41], [-2.27, 6.43, 20.41], [-4.55, 6.43, 22.68], [-6.83, 4.83, 22.67], [-4.55, 9.64, 22.7], [-2.27, 9.63, 24.93], [-4.55, 8.01, 24.98], [-2.32, 6.42, 24.93], [-4.59, 6.35, 27.39], [-6.73, 4.84, 26.92], [-4.62, 9.66, 27.31], [-6.82, 9.63, 6.81], [-0.0, 1.53, 6.96], [-6.82, 6.47, 6.64], [-4.55, 12.85, 9.03], [2.27, 4.82, 9.02], [-0.0, 3.23, 9.05], [-6.82, 9.64, 11.32], [0.0, 1.61, 11.32], [-6.82, 6.43, 11.32], [0.0, 0.0, 13.6], [2.27, 4.82, 13.6], [0.0, 3.21, 13.6], [2.27, 3.21, 15.87], [0.0, 1.61, 15.87], [-6.82, 6.43, 15.87], [0.0, 0.0, 18.14], [2.27, 4.82, 18.14], [0.0, 3.21, 18.14], [2.27, 3.21, 20.41], [0.0, 1.61, 20.41], [-6.82, 6.43, 20.41], [4.54, 6.43, 22.7], [2.29, 4.82, 22.71], [0.02, 3.21, 22.7], [2.29, 3.26, 25.02], [0.02, 1.6, 25.01], [-6.82, 6.48, 24.94], [-8.91, 6.66, 27.55], [2.28, 4.9, 27.46], [-0.03, 3.32, 27.18], [-2.28, 3.21, 6.81], [-0.0, 7.96, 6.96], [2.27, 6.47, 6.64], [-0.0, 6.43, 9.03], [-2.27, 4.82, 9.02], [-4.55, 3.23, 9.05], [-2.27, 3.21, 11.32], [-0.0, 8.03, 11.32], [2.27, 6.43, 11.32], [0.0, 6.43, 13.6], [-2.27, 4.82, 13.6], [-4.54, 3.21, 13.6], [-2.27, 3.21, 15.87], [-0.0, 8.03, 15.87], [2.27, 6.43, 15.87], [0.0, 6.43, 18.14], [-2.27, 4.82, 18.14], [0.0, 9.64, 18.14], [-2.27, 3.21, 20.41], [-0.0, 8.03, 20.41], [2.27, 6.43, 20.41], [0.02, 6.41, 22.69], [-2.27, 4.83, 22.66], [-0.01, 9.64, 22.65], [-2.28, 3.18, 24.91], [-0.01, 8.04, 24.88], [2.34, 6.43, 25.05], [-0.06, 6.51, 27.13], [-2.29, 4.78, 27.08], [-4.49, 3.22, 27.19], [-5.17, 11.57, 41.36], [0.29, 4.83, 41.36], [-2.43, 3.37, 40.88], [-0.16, 1.76, 40.88], [1.95, 7.16, 40.25], [-6.83, 9.22, 40.23], [-0.71, 3.39, 38.46], [-8.7, 6.56, 38.46], [2.12, 4.98, 38.62], [-0.16, 6.58, 38.62], [-6.96, 9.02, 37.23], [2.09, 7.37, 37.23], [-5.28, 11.4, 35.85], [0.41, 4.99, 35.85], [-2.44, 3.37, 35.85], [-0.16, 1.76, 35.85], [2.11, 7.39, 34.49], [-6.98, 9.0, 34.49], [-0.74, 3.39, 33.08], [-8.7, 6.61, 33.06], [2.09, 4.98, 33.12], [-0.16, 6.59, 33.1], [-7.0, 9.01, 31.74], [2.11, 7.39, 31.76], [-5.38, 11.36, 30.38], [0.28, 4.8, 30.16], [-2.47, 3.37, 30.49], [-0.18, 1.71, 30.32], [2.11, 7.0, 29.07], [-6.89, 8.96, 28.97], [-0.62, 8.36, 41.36], [-4.26, 8.04, 41.36], [-6.98, 6.59, 40.88], [-4.71, 4.97, 40.88], [-2.59, 10.38, 40.25], [-2.28, 6.0, 40.23], [-5.26, 6.61, 38.46], [-4.16, 3.34, 38.46], [-2.43, 8.19, 38.62], [-4.7, 9.79, 38.62], [-2.42, 5.81, 37.23], [-2.45, 10.58, 37.23], [-0.74, 8.18, 35.85], [-4.14, 8.2, 35.85], [-6.99, 6.59, 35.85], [-4.71, 4.98, 35.85], [-2.44, 10.61, 34.49], [-2.44, 5.78, 34.49], [-5.29, 6.56, 33.12], [-4.14, 3.34, 33.1], [-2.42, 8.2, 33.13], [-4.71, 9.8, 33.13], [-2.45, 5.78, 31.83], [-2.41, 10.62, 31.8], [-0.64, 8.38, 30.19], [-4.13, 8.18, 30.41], [-6.98, 6.62, 30.4], [-4.71, 5.09, 30.39], [-2.7, 10.66, 29.17], [-2.29, 6.08, 29.21]], "relaxed_positions_A": [[-2.28, 9.63, 6.81], [-4.55, 7.96, 6.96], [-2.27, 6.47, 6.64], [-4.55, 6.43, 9.03], [-2.27, 11.25, 9.02], [-4.55, 9.66, 9.05], [-2.27, 9.64, 11.32], [-4.54, 8.03, 11.32], [-2.27, 6.43, 11.32], [-4.54, 6.43, 13.6], [-2.27, 11.25, 13.6], [-4.54, 9.64, 13.6], [-2.27, 9.64, 15.87], [-4.54, 8.03, 15.87], [-2.27, 6.43, 15.87], [-4.54, 6.43, 18.14], [-2.27, 11.25, 18.14], [-4.54, 9.64, 18.14], [-2.27, 9.64, 20.41], [-4.54, 8.03, 20.41], [-2.27, 6.43, 20.41], [-4.55, 6.43, 22.68], [-6.83, 4.83, 22.66], [-4.56, 9.64, 22.7], [-2.27, 9.63, 24.92], [-4.56, 8.02, 24.99], [-2.34, 6.42, 24.94], [-4.65, 6.35, 27.4], [-6.74, 4.84, 26.94], [-4.62, 9.66, 27.29], [-6.82, 9.63, 6.81], [-0.0, 1.53, 6.96], [-6.82, 6.47, 6.64], [-4.55, 12.85, 9.03], [2.27, 4.82, 9.02], [-0.0, 3.23, 9.05], [-6.82, 9.64, 11.32], [0.0, 1.61, 11.32], [-6.82, 6.43, 11.32], [0.0, 0.0, 13.6], [2.27, 4.82, 13.6], [0.0, 3.21, 13.6], [2.27, 3.21, 15.87], [0.0, 1.61, 15.87], [-6.82, 6.43, 15.87], [0.0, 0.0, 18.14], [2.27, 4.82, 18.14], [0.0, 3.21, 18.14], [2.27, 3.21, 20.41], [0.0, 1.61, 20.41], [-6.82, 6.43, 20.41], [4.53, 6.44, 22.7], [2.28, 4.82, 22.72], [0.02, 3.21, 22.7], [2.27, 3.24, 25.02], [0.02, 1.6, 25.01], [-6.82, 6.48, 24.93], [-8.85, 6.67, 27.56], [2.3, 4.92, 27.52], [-0.06, 3.32, 27.18], [-2.28, 3.21, 6.81], [-0.0, 7.96, 6.96], [2.27, 6.47, 6.64], [-0.0, 6.43, 9.03], [-2.27, 4.82, 9.02], [-4.55, 3.23, 9.05], [-2.27, 3.21, 11.32], [0.0, 8.03, 11.32], [2.27, 6.43, 11.32], [0.0, 6.43, 13.6], [-2.27, 4.82, 13.6], [-4.54, 3.21, 13.6], [-2.27, 3.21, 15.87], [0.0, 8.03, 15.87], [2.27, 6.43, 15.87], [0.0, 6.43, 18.14], [-2.27, 4.82, 18.14], [0.0, 9.64, 18.14], [-2.27, 3.21, 20.41], [0.0, 8.03, 20.41], [2.27, 6.43, 20.41], [0.01, 6.42, 22.71], [-2.28, 4.83, 22.66], [-0.01, 9.64, 22.65], [-2.29, 3.18, 24.88], [-0.01, 8.03, 24.89], [2.35, 6.42, 25.06], [-0.06, 6.49, 27.15], [-2.31, 4.76, 27.07], [-4.49, 3.2, 27.2], [-5.16, 11.56, 41.28], [0.3, 4.81, 41.28], [-2.43, 3.36, 40.8], [-0.16, 1.75, 40.8], [1.96, 7.15, 40.17], [-6.82, 9.21, 40.16], [-0.7, 3.38, 38.38], [-8.69, 6.54, 38.38], [2.13, 4.97, 38.54], [-0.15, 6.57, 38.54], [-6.95, 9.01, 37.15], [2.1, 7.36, 37.15], [-5.28, 11.38, 35.77], [0.41, 4.98, 35.77], [-2.43, 3.36, 35.77], [-0.16, 1.75, 35.77], [2.12, 7.38, 34.41], [-6.97, 8.99, 34.41], [-0.73, 3.37, 33.04], [-8.68, 6.6, 33.01], [2.1, 4.97, 33.06], [-0.16, 6.57, 33.03], [-6.95, 8.97, 31.69], [2.14, 7.38, 31.73], [-5.33, 11.39, 30.32], [0.34, 4.82, 30.19], [-2.46, 3.34, 30.42], [-0.16, 1.72, 30.33], [2.11, 7.08, 29.06], [-6.88, 9.0, 28.94], [-0.62, 8.35, 41.28], [-4.25, 8.03, 41.28], [-6.97, 6.57, 40.8], [-4.7, 4.96, 40.8], [-2.59, 10.37, 40.17], [-2.28, 5.99, 40.16], [-5.25, 6.6, 38.38], [-4.15, 3.33, 38.38], [-2.42, 8.18, 38.54], [-4.7, 9.78, 38.54], [-2.41, 5.79, 37.15], [-2.44, 10.57, 37.15], [-0.73, 8.17, 35.77], [-4.13, 8.19, 35.77], [-6.98, 6.58, 35.77], [-4.7, 4.97, 35.77], [-2.43, 10.6, 34.41], [-2.43, 5.77, 34.41], [-5.28, 6.54, 33.07], [-4.13, 3.33, 33.03], [-2.42, 8.18, 33.07], [-4.7, 9.79, 33.1], [-2.48, 5.76, 31.78], [-2.42, 10.64, 31.76], [-0.66, 8.32, 30.19], [-4.16, 8.17, 30.37], [-6.98, 6.59, 30.28], [-4.72, 5.07, 30.34], [-2.62, 10.53, 29.13], [-2.29, 6.04, 29.18]], "largest_force_eV_per_A": 0.015}, "notes_on_the_results": {"warnings": ["The Fermi level has reached r²SCAN's own valence band, whose carriers hold it back, so the barriers are less sure. The edges are read just behind the relaxed atoms.", "A negative barrier's size isn't reliable, since the edges were corrected after the charge had settled, and the k-mesh misses the band's extremum. It means that there is little or no barrier, and that the other is about the gap.", "Alone, the slab of PrPt₂ has rearranged, moving an atom of Pr by 1.4 Å. Its bare levels are that slab's, and the work is measured against it."]}, "run_times": ["structure search with the learned potential PET-MAD and D3 (150 atoms): 332 s on 16 vCPUs (Intel Xeon).", "r²SCAN+rVV10 potentials and edges of a bulk crystal in our DFT code (3 atoms): 10 s on 16 vCPUs (AMD EPYC).", "HSE06 band edges of a bulk crystal in our DFT code (3 atoms): 12 s on 16 vCPUs (AMD EPYC).", "r²SCAN+rVV10 relaxation of a slab in our DFT code, 7 runs (60 to 150 atoms): 49 to 1,552 s each on 16 vCPUs (AMD EPYC, Intel Xeon).", "r²SCAN+rVV10 single point of a slab in our DFT code, 3 runs (150 atoms): 276 to 347 s each on 60 vCPUs (AMD EPYC, Intel Xeon).", "r²SCAN+rVV10 single point of a slab in our DFT code, 4 runs (60 to 90 atoms): 61 to 119 s each on 16 vCPUs (AMD EPYC, Intel Xeon)."]}